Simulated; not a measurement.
{"formula": "BaZrSi2O7", "space_group": "P2_1/c", "property": "phonon spectrum", "method": {"name": "harmonic phonons by finite displacements in r²SCAN", "program": "The DFT code for the forces and phonopy 4.13 for the interpolation, with our own scripts for the force constants and sums", "known_error": "In our tests of r²SCAN on insulators without moments, the highest optical frequency at Γ, without any longitudinal shift, was typically 1.3% from the measured one (91 crystals) and the entropy at 298 K 1.2% (62), with nine in ten within about 6 and 4%, but one soft polar mode was 30% too low."}, "notes": ["The force constants are from frozen waves at 8 distinct wavevectors, on a superlattice that is at least 15 Å across.", "The LO–TO splitting is from Born charges and ε∞ found by perturbation theory with r²SCAN.", "The optical frequencies at Γ are without the shift of the longitudinal modes.", "The sums over the modes are given whether or not the crystal survives to each temperature, and leave out anharmonicity and thermal expansion.", "An instability between the calculated wavevectors could be missed, as could a weak one to a uniform strain.", "The Debye temperature is that of a Debye spectrum with the same mean frequency, and can lie far from the usual one, which rests on the sound waves.", "The dispersion's lines are in the reciprocal axes of the conventional cell, and run from Γ up to the wave that doubles the primitive cell. A point with * is interpolated, which is least sure for the lowest branches, and can make a real mode imaginary. At ζ = 0 the longitudinal modes have their shift for that direction. Only the lowest and the highest modes are listed, and … stands for the rest.", "Wavevectors q are in the reciprocal axes of the conventional cell.", "The remaining notes are on the crystal's structure and ground state.", "The gap in r²SCAN is typically 20 to 30% too narrow, by our tests."], "structure": {"cell": {"a": 7.942, "b": 8.282, "c": 10.142, "beta": 111.84}, "sites": [["Ba", "4e", 0.2199, 0.0251, 0.1995], ["Zr", "4e", 0.2432, 0.0131, 0.7539], ["Si", "4e", 0.1752, 0.7114, 0.9589], ["Si", "4e", 0.4452, 0.2448, 0.5454], ["O", "4e", 0.0191, 0.6014, 0.8463], ["O", "4e", 0.1443, 0.5996, 0.4082], ["O", "4e", 0.1879, 0.6946, 0.1209], ["O", "4e", 0.3134, 0.2216, 0.8833], ["O", "4e", 0.3441, 0.1358, 0.6258], ["O", "4e", 0.3673, 0.6504, 0.9451], ["O", "4e", 0.4934, 0.5877, 0.3671]], "relaxed_in": "r²SCAN", "starting_structure": "a guess, made by putting other elements into another crystal's structure, and relaxing or resizing it with learned potentials"}, "values": {"has_imaginary_modes": false, "highest_frequency_cm-1": 1096, "optical_frequencies_at_gamma_cm-1": [62, 66, 70, 71, 77, 77, 83, 90, 90, 91, 102, 107, 115, 126, 127, 129, 142, 144, 150, 151, 158, 160, 164, 165, 167, 168, 172, 191, 194, 197, 204, 206, 212, 215, 221, 226, 226, 228, 233, 239, 242, 248, 249, 256, 263, 267, 268, 276, 276, 277, 282, 289, 293, 310, 311, 313, 316, 319, 326, 331, 344, 348, 350, 358, 365, 368, 374, 382, 384, 384, 399, 418, 420, 429, 440, 444, 457, 458, 462, 464, 467, 497, 499, 504, 514, 515, 520, 525, 527, 541, 544, 547, 556, 560, 568, 577, 595, 694, 703, 708, 724, 857, 860, 865, 866, 891, 893, 906, 911, 911, 916, 924, 933, 934, 937, 937, 943, 944, 947, 962, 967, 982, 982, 984, 987, 1002, 1060, 1067, 1094], "highest_longitudinal_frequency_at_gamma_cm-1": 1096, "frequencies_at_zone_boundary_cm-1": {"q = (0, 0, 1/2)": [46, 46, 63, 63, 66, 66, 73, 73, 84, 84, 91, 91, 105, 105, 122, 122, 126, 126, 142, 142, 144, 144, 154, 154, 162, 162, 166, 166, 176, 176, 179, 179, 186, 186, 210, 210, 211, 211, 230, 230, 237, 237, 243, 243, 246, 246, 258, 258, 263, 263, 278, 278, 286, 286, 295, 295, 321, 321, 322, 322, 325, 325, 340, 340, 355, 355, 369, 369, 376, 376, 386, 386, 401, 401, 405, 405, 435, 435, 451, 451, 459, 459, 466, 466, 499, 499, 510, 510, 521, 521, 528, 528, 541, 541, 555, 555, 568, 568, 584, 584, 697, 697, 718, 718, 860, 860, 864, 864, 893, 893, 908, 908, 915, 915, 926, 926, 938, 938, 942, 942, 958, 958, 980, 980, 985, 985, 987, 987, 1058, 1058, 1091, 1091], "q = (1/2, 0, 1/2)": [53, 53, 64, 64, 76, 76, 83, 83, 97, 97, 104, 104, 113, 113, 114, 114, 132, 132, 137, 137, 150, 150, 154, 154, 159, 159, 165, 165, 182, 182, 189, 189, 203, 203, 210, 210, 215, 215, 219, 219, 231, 231, 239, 239, 245, 245, 250, 250, 266, 266, 270, 270, 280, 280, 288, 288, 317, 317, 321, 321, 325, 325, 333, 333, 346, 346, 357, 357, 380, 380, 387, 387, 391, 391, 412, 412, 433, 433, 454, 454, 474, 474, 485, 485, 501, 501, 517, 517, 521, 521, 533, 533, 541, 541, 555, 555, 569, 569, 592, 592, 693, 693, 709, 709, 861, 861, 863, 863, 889, 889, 905, 905, 924, 924, 934, 934, 941, 941, 942, 942, 958, 958, 972, 972, 989, 989, 996, 996, 1041, 1041, 1079, 1079], "q = (0, 1/2, 1/2)": [55, 55, 66, 66, 68, 68, 74, 74, 90, 90, 92, 92, 96, 96, 106, 106, 123, 123, 130, 130, 150, 150, 151, 151, 158, 158, 164, 164, 178, 178, 188, 188, 202, 202, 210, 210, 224, 224, 231, 231, 240, 240, 247, 247, 250, 250, 256, 256, 267, 267, 271, 271, 281, 281, 291, 291, 314, 314, 318, 318, 322, 322, 333, 333, 356, 356, 358, 358, 376, 376, 378, 378, 405, 405, 411, 411, 439, 439, 444, 444, 462, 462, 463, 463, 497, 497, 505, 505, 526, 526, 529, 529, 555, 555, 556, 556, 571, 571, 580, 580, 708, 708, 710, 710, 863, 863, 863, 863, 901, 901, 907, 907, 916, 916, 922, 922, 937, 937, 941, 941, 965, 965, 973, 973, 986, 986, 988, 988, 1053, 1053, 1072, 1072], "q = (1/2, 0, 0)": [57, 60, 60, 67, 70, 74, 76, 79, 91, 98, 100, 103, 104, 104, 108, 109, 130, 133, 136, 149, 149, 150, 151, 152, 165, 166, 171, 171, 183, 186, 190, 191, 198, 199, 204, 207, 208, 223, 223, 226, 231, 234, 234, 235, 238, 241, 252, 255, 263, 268, 268, 274, 284, 289, 291, 293, 305, 310, 318, 323, 326, 333, 336, 340, 344, 345, 346, 355, 368, 378, 383, 397, 399, 401, 404, 413, 426, 439, 448, 456, 469, 475, 480, 485, 498, 512, 514, 520, 520, 522, 529, 529, 538, 551, 553, 564, 570, 573, 576, 600, 692, 694, 705, 710, 858, 861, 862, 867, 890, 891, 905, 906, 917, 925, 930, 936, 937, 939, 942, 948, 960, 961, 971, 978, 982, 988, 992, 998, 1031, 1062, 1076, 1078], "q = (1/2, 1/2, 0)": [57, 57, 66, 66, 86, 86, 87, 87, 98, 98, 102, 102, 115, 115, 126, 126, 126, 126, 130, 130, 140, 140, 153, 153, 160, 160, 169, 169, 179, 179, 190, 190, 202, 202, 209, 209, 217, 217, 223, 223, 232, 232, 238, 238, 240, 240, 258, 258, 260, 260, 271, 271, 281, 281, 293, 293, 306, 306, 322, 322, 329, 329, 337, 337, 348, 348, 354, 354, 380, 380, 387, 387, 390, 390, 411, 411, 431, 431, 448, 448, 472, 472, 486, 486, 505, 505, 511, 511, 522, 522, 532, 532, 546, 546, 558, 558, 560, 560, 600, 600, 696, 696, 706, 706, 862, 862, 862, 862, 898, 898, 899, 899, 920, 920, 931, 931, 938, 938, 946, 946, 963, 963, 980, 980, 985, 985, 994, 994, 1048, 1048, 1061, 1061], "q = (0, 1/2, 0)": [58, 58, 63, 63, 73, 73, 78, 78, 86, 86, 98, 98, 100, 100, 117, 117, 122, 122, 132, 132, 142, 142, 148, 148, 155, 155, 165, 165, 182, 182, 195, 195, 197, 197, 204, 204, 220, 220, 228, 228, 234, 234, 245, 245, 247, 247, 259, 259, 262, 262, 270, 270, 278, 278, 295, 295, 309, 309, 317, 317, 329, 329, 344, 344, 353, 353, 360, 360, 375, 375, 391, 391, 408, 408, 417, 417, 435, 435, 448, 448, 463, 463, 464, 464, 496, 496, 509, 509, 522, 522, 528, 528, 548, 548, 552, 552, 568, 568, 584, 584, 706, 706, 714, 714, 862, 862, 864, 864, 897, 897, 910, 910, 916, 916, 934, 934, 937, 937, 942, 942, 965, 965, 972, 972, 984, 984, 988, 988, 1043, 1043, 1075, 1075], "q = (1/2, 1/2, 1/2)": [63, 63, 70, 70, 80, 80, 81, 81, 92, 92, 99, 99, 105, 105, 116, 116, 123, 123, 135, 135, 144, 144, 155, 155, 165, 165, 175, 175, 186, 186, 188, 188, 200, 200, 212, 212, 219, 219, 224, 224, 225, 225, 233, 233, 248, 248, 250, 250, 266, 266, 267, 267, 280, 280, 294, 294, 314, 314, 315, 315, 324, 324, 334, 334, 344, 344, 358, 358, 384, 384, 384, 384, 392, 392, 412, 412, 428, 428, 451, 451, 476, 476, 484, 484, 506, 506, 506, 506, 527, 527, 527, 527, 548, 548, 550, 550, 571, 571, 593, 593, 697, 697, 704, 704, 862, 862, 862, 862, 897, 897, 900, 900, 921, 921, 937, 937, 940, 940, 943, 943, 966, 966, 972, 972, 988, 988, 994, 994, 1040, 1040, 1067, 1067]}, "dispersion_cm-1": {"(ζ, 0, 0)": {"ζ = 0": [0, 0, 0, 62, 66, 70, 71, 77, 78, 89, 90, 90, 91, 102, 107, 115, 126, "…", 1002, 1038, 1067, 1076, 1094], "ζ = 1/4*": [37, 37, 60, 61, 70, 75, 75, 76, 84, 91, 95, 96, 99, 103, 105, "…", 1001, 1035, 1064, 1076, 1087], "ζ = 1/2": [57, 60, 60, 67, 70, 74, 76, 79, 91, 98, 100, 103, 104, 104, 108, "…", 998, 1031, 1062, 1076, 1078]}, "(0, ζ, 0)": {"ζ = 0": [0, 0, 0, 63, 66, 70, 71, 77, 77, 83, 90, 91, 95, 107, 111, 115, 126, "…", 1002, 1018, 1060, 1067, 1096], "ζ = 1/4*": [34, 44, 56, 60, 66, 69, 75, 79, 80, 85, 87, 92, 95, 107, 112, "…", 994, 1028, 1055, 1068, 1089], "ζ = 1/2": [58, 58, 63, 63, 73, 73, 78, 78, 86, 86, 98, 98, 100, 100, 117, 117, 122, 122, 132, 132, 142, 142, 148, 148, 155, 155, 165, 165, 182, 182, "…", 972, 972, 984, 984, 988, 988, 1043, 1043, 1075, 1075]}, "(0, 0, ζ)": {"ζ = 0": [0, 0, 0, 62, 66, 70, 71, 77, 77, 86, 90, 90, 91, 102, 107, 115, 126, "…", 1002, 1048, 1067, 1088, 1094], "ζ = 1/4*": [25, 39, 54, 58, 68, 69, 71, 74, 79, 82, 87, 93, 95, 104, 115, "…", 997, 1051, 1064, 1089, 1093], "ζ = 1/2": [46, 46, 63, 63, 66, 66, 73, 73, 84, 84, 91, 91, 105, 105, 122, 122, 126, 126, 142, 142, 144, 144, 154, 154, 162, 162, 166, 166, 176, 176, "…", 980, 980, 985, 985, 987, 987, 1058, 1058, 1091, 1091]}}, "density_of_states": {"bin_width_cm-1": 100, "percent_of_modes": [9, 16, 17, 13, 9, 11, 1, 2, 4, 14, 3]}, "mean_frequency_cm-1": 444, "mean_frequency_by_element_cm-1": {"Ba": 99, "Zr": 229, "Si": 593, "O": 481}, "debye_temperature_of_the_mean_frequency_K": 851, "widest_gap_cm-1": 133, "branch_groups": [{"branches": 84, "range_cm-1": [0, 487], "kinetic_energy_percent": {"O": 61, "Ba": 14, "Zr": 13, "Si": 11}}, {"branches": 16, "range_cm-1": [496, 602], "kinetic_energy_percent": {"O": 70, "Si": 26}}, {"branches": 4, "range_cm-1": [692, 724], "kinetic_energy_percent": {"Si": 50, "O": 49}}, {"branches": 4, "range_cm-1": [857, 869], "kinetic_energy_percent": {"O": 76, "Si": 24}}, {"branches": 20, "range_cm-1": [889, 1002], "kinetic_energy_percent": {"O": 70, "Si": 30}}, {"branches": 4, "range_cm-1": [1016, 1096], "kinetic_energy_percent": {"O": 66, "Si": 34}}], "zero_point_energy_meV_per_atom": 82.5, "vibrational_free_energy_meV_per_atom": {"50 K": 82, "100 K": 81, "200 K": 72, "298 K": 57, "600 K": -23, "1000 K": -181}, "vibrational_entropy_J_per_K_mol_atoms": {"50 K": 1.4, "100 K": 4.7, "200 K": 11.8, "298 K": 18.0, "600 K": 31.8, "1000 K": 43.6}, "isochoric_heat_capacity_J_per_K_mol_atoms": {"50 K": 2.9, "100 K": 7.2, "200 K": 13.4, "298 K": 17.1, "600 K": 22.1, "1000 K": 23.8}, "isochoric_specific_heat_at_298_K_J_per_g_K": 0.475, "mean_on_site_force_constant_N_per_m": {"Ba": 103, "Zr": 371, "Si": 734, "O": 299}, "rms_displacement_along_one_axis_at_298_K_Å": {"Ba": 0.091, "Zr": 0.064, "Si": 0.067, "O": 0.092}, "rms_displacement_along_one_axis_at_0_K_Å": {"Ba": 0.038, "Zr": 0.033, "Si": 0.041, "O": 0.058}, "rms_displacement_by_axis_at_298_K_Å": {"Ba": {"a": 0.087, "b": 0.092, "c": 0.087}, "Zr": {"a": 0.063, "b": 0.063, "c": 0.064}, "Si": {"a": 0.065, "b": 0.07, "c": 0.066}, "O": {"a": 0.093, "b": 0.091, "c": 0.09}}}, "ground_state": {"method": "r²SCAN", "program": "dft", "energy_above_hull_meV_per_atom": 0, "magnetic_order": "none"}, "notes_on_the_results": {"notes": ["The zone's boundary is listed only where a wave doubles the cell. The softest mode there has 50% of its kinetic energy on Ba, 22% on O, 18% on Zr and 11% on Si, and moves the atoms mostly along a. Ba moves furthest."]}, "run_times": {"this_property": ["r²SCAN single point, 300 runs: from 11 s (44 atoms, 32 k-points) to 2.2 min (88 atoms, 16 k-points) on 16 vCPUs, summing to 3.7 h.", "r²SCAN DFPT permittivity and Born charges with their ground state (44 atoms, 16 k-points, further k-points of its own for the field's response): 64 s on 16 vCPUs (Intel Xeon).", "phonopy, phonon spectrum and thermal properties from given force constants (44 atoms): 15 s on 4 vCPUs (AMD EPYC).", "phonopy, phonon density of states from given force constants (44 atoms): 5 s on 4 vCPUs (AMD EPYC).", "phonopy, phonon dispersion from given force constants (44 atoms): 3 s on 4 vCPUs (AMD EPYC).", "Together these used 59 vCPU-hours."]}}